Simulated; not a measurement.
{"title": "Diffusion of F through V₂N, as an interstitial", "series": ["F in conducting nitrides, between the sites", "Light impurities in V₂N, between the sites"], "method": "Plane-wave PAW DFT in VASP 6.6.1, in a neutral periodic cell of the ideal crystal, of fixed size, with no spin–orbit coupling. The supercells have no spin, though PBEsol tested the guest's main structures for a moment. The learned potentials PET-MAD-S 1.6 and PET-OMAD-S 1.0 proposed structures and shaped the optimiser's steps, and give none of the values. r²SCAN relaxed them with quicker settings: a coarse 2×2×2 k-mesh, a smearing of 0.2 eV, a cutoff of 400 eV, and softer PAW datasets, some with fewer semicore shells. Those also gave the guest's force constants, by central differences with the host held still. Its final energies are single points at 500 eV, with the recommended or harder datasets, on a 6×6×6 mesh in the coarse mesh's density (Harris's energy), extrapolated from a smearing of 0.1 eV to none. For those each structure was given any symmetry that it had within 0.1 Å, and stretched to those datasets' lattice, which was relaxed at 800 eV. r²SCAN+rVV10, PBEsol and RPBE gave single points at those structures on the coarse mesh, stretched to each one's own lattice (for r²SCAN+rVV10 only to first order, by the pressure), and take r²SCAN's correction for the mesh and its force constants. Each relaxed its own gases and elements.", "search": "Between them the potentials found 21 forms and tried 92 paths. r²SCAN's runs on those that could matter numbered 19 for single points, 2 for relaxations and 2 for searches for saddles. Each new saddle that converged was followed down to its ends. Twenty random cases were searched again, harder and from another seed but with the same potentials. They gave no path that was over 0.02 eV (1%) lower. The guest may push out a host atom that stays near, but the crystal has no other defect. In a real film, grain boundaries are often much faster than the lattice.", "definitions": "A migration barrier is the highest saddle of the lowest path found on which the guest can travel without end in those directions, over its lowest form. Directions are on the conventional cell's three axes. The diffusivity is a lone interstitial's, from harmonic transition-state theory for each hop found, summed over the crystal's network of them. It counts only the guest's own vibrations, and leaves out the host's, tunnelling, recrossing, expansion, melting and changes of phase. The theory fails where a barrier is under a few kT, and an error of 0.1 eV is 0.75 decades at 400 °C. The activation energy and D₀ are those of the tangent to ln D against 1/kT. The permeability is the interstitials' steady flux times a film's thickness, with 1 bar of each named gas on one side and no guest on the other. It assumes a dilute solution, surfaces in equilibrium with the gases, and that no compound of the guest forms, so under a reactive gas it's only a coefficient, to be scaled down to the guest's real activity. A relaxation volume is the defect's swelling of the crystal at a fixed shape: the rise in the cell's pressure times its volume, over the bulk modulus for an even scaling of the perfect crystal. A free crystal's can differ much where the crystal is anisotropic or its atoms shift under pressure, and a small one even in sign. The strain energy is roughly what the even swelling would release, and hasn't been taken off.", "known_errors": "We found no sound measurement for this sort of guest and host, so these values are unchecked. In tests, a still finer mesh moved barriers by up to 0.04 eV (3%) in eight cases, harder datasets at 600 eV by up to 0.01 eV (1%) in six, and a self-consistent density by as much in five. The fine mesh's own correction can be 0.2 eV (about 10%), so the path that the coarse one chose may not be quite the lowest. The cell's size wasn't tested. Relaxation volumes come from the coarse mesh, and were up to 12% off for five interstitials, and probably about 20% for copper's vacancy, though one doubtful test gave 50%. A hop that seemed to lie well under the highest had only one single point, which can miss its top.", "host": {"name": "V₂N", "structure": "ε-Fe₂N type, a hexagonal metal with half its octahedral holes filled", "space_group": "P-31m (162)", "r²SCAN lattice constants, Å": [4.882, 4.882, 4.52], "r²SCAN bulk modulus, under a uniform stretch with no relaxation, GPa": 287, "supercell": "108 sites, about 11 Å or more from their images", "formation energy, eV per atom": {"r²SCAN": -1.08, "r²SCAN+rVV10": -1.13, "PBEsol": -1.12, "RPBE": -0.84}, "r²SCAN mean Bader charges, e": {"V": 0.87, "N": -1.75}}, "traps": "In r²SCAN, the N vacancy binds this guest by 1.03 eV. In r²SCAN, the V vacancy binds this guest by 1.92 eV. Such traps lower the effective diffusivity, but not the steady permeation by interstitials.", "values": {"migration barrier within the (0 0 1) plane, eV": {"static": {"r²SCAN": 0.72, "r²SCAN+rVV10": 0.74, "PBEsol": 0.42, "RPBE": 0.49}, "with zero-point energies": {"r²SCAN": 0.72, "r²SCAN+rVV10": 0.74, "PBEsol": 0.42, "RPBE": 0.49}}, "migration barrier in all three dimensions, eV": {"static": {"r²SCAN": 2.07, "r²SCAN+rVV10": 2.13, "PBEsol": 1.97, "RPBE": 1.85}, "with zero-point energies": {"r²SCAN": 2.1, "r²SCAN+rVV10": 2.16, "PBEsol": 2.0, "RPBE": 1.87}}, "agreement": "r²SCAN, r²SCAN+rVV10, PBEsol and RPBE put the lowest static barrier from 0.42 to 0.74 eV, a spread of 44% of r²SCAN's value. Only r²SCAN is at its own minimum and saddle, which may explain part of that.", "diffusivity in the fastest direction": {"direction, in r²SCAN at 400 °C": "within the (0 0 1) plane", "log₁₀ D, with D in m²/s": {"100 °C": {"r²SCAN": -16.4, "r²SCAN+rVV10": -16.7, "PBEsol": -12.3, "RPBE": -13.3}, "400 °C": {"r²SCAN": -12.1, "r²SCAN+rVV10": -12.2, "PBEsol": -9.8, "RPBE": -10.3}, "800 °C": {"r²SCAN": -10.1, "r²SCAN+rVV10": -10.1, "PBEsol": -8.6, "RPBE": -9.0}}, "activation energy at 400 °C, eV": {"r²SCAN": 0.73, "r²SCAN+rVV10": 0.75, "PBEsol": 0.42, "RPBE": 0.49}, "log₁₀ D₀ at 400 °C, with D₀ in m²/s": {"r²SCAN": -6.6, "r²SCAN+rVV10": -6.6, "PBEsol": -6.6, "RPBE": -6.6}}, "diffusivity in the slowest direction": {"direction, in r²SCAN at 400 °C": "along [0 0 1]", "log₁₀ D, with D in m²/s": {"100 °C": {"r²SCAN": -34.5, "r²SCAN+rVV10": -35.2, "PBEsol": -33.1, "RPBE": -31.4}, "400 °C": {"r²SCAN": -21.9, "r²SCAN+rVV10": -22.3, "PBEsol": -21.1, "RPBE": -20.2}, "800 °C": {"r²SCAN": -16.1, "r²SCAN+rVV10": -16.4, "PBEsol": -15.6, "RPBE": -15.0}}, "activation energy at 400 °C, eV": {"r²SCAN": 2.08, "r²SCAN+rVV10": 2.14, "PBEsol": 1.98, "RPBE": 1.86}, "log₁₀ D₀ at 400 °C, with D₀ in m²/s": {"r²SCAN": -6.3, "r²SCAN+rVV10": -6.3, "PBEsol": -6.3, "RPBE": -6.3}}, "log₁₀ of the permeability in the fastest direction, in atoms m⁻¹ s⁻¹": {"under F₂": {"100 °C": {"r²SCAN": 16.7, "r²SCAN+rVV10": 17.8, "PBEsol": 12.3, "RPBE": 8.6}, "400 °C": {"r²SCAN": 17.0, "r²SCAN+rVV10": 17.6, "PBEsol": 14.5, "RPBE": 12.5}, "800 °C": {"r²SCAN": 17.2, "r²SCAN+rVV10": 17.6, "PBEsol": 15.7, "RPBE": 14.4}}, "under HF and H₂": {"100 °C": {"r²SCAN": -20.7, "r²SCAN+rVV10": -19.5, "PBEsol": -24.8, "RPBE": -27.2}, "400 °C": {"r²SCAN": -3.9, "r²SCAN+rVV10": -3.2, "PBEsol": -6.2, "RPBE": -7.5}, "800 °C": {"r²SCAN": 4.0, "r²SCAN+rVV10": 4.4, "PBEsol": 2.6, "RPBE": 1.7}}}}, "the lowest form, in r²SCAN": {"form": "The guest lies 2.01 Å from the nearest site, which is one of V.", "guest's nearest atoms' distances, Å": {"V": [2.19, 2.19, 2.19, 2.19, 2.19, 2.2], "N": [2.36, 2.36, 2.79, 2.79, 2.79, 2.79, 2.79, 2.79]}, "guest's Bader charge, e": -0.86, "guest's Bader volume, Å³": 8.3, "quanta of the guest's vibrations, meV": [27, 27, 52], "relaxation volume, Å³": 5.5, "strain energy of the fixed cell, eV": 0.02, "atoms around the guest (x y z from it, Å)": "V 0.88 -1.52 1.32; V 0.88 1.52 1.32; V 1.76 0.00 -1.32; V -1.76 0.00 1.32; V -0.88 -1.52 -1.32; V -0.88 1.52 -1.32; N 0.00 0.00 -2.36; N 0.00 0.00 2.36; N -2.41 -1.39 0.00; N -2.41 1.39 0.00; N 2.41 1.39 0.00; N 2.41 -1.39 0.00; N 0.00 2.79 0.00; N 0.00 -2.79 0.00; V -3.25 0.00 -1.12; V 3.25 0.00 1.12; V 1.63 2.82 -1.12; V 1.63 -2.82 -1.12; V -1.63 -2.82 1.12; V -1.63 2.82 1.12"}, "the highest saddle for travel within the (0 0 1) plane, in r²SCAN": {"on a hop in which": "the guest moves 1.05 Å", "form": "The guest lies 1.68 Å from the nearest site, which is one of V.", "guest's nearest atoms' distances, Å": {"V": [2.0, 2.0, 2.13, 2.13, 2.41, 2.41], "N": [2.38, 2.38]}, "guest's Bader charge, e": -0.86, "guest's Bader volume, Å³": 8.0, "quanta of the guest's vibrations across the path, meV": [39, 61], "relaxation volume, Å³": 7.8, "strain energy of the fixed cell, eV": 0.05, "atoms around the guest (x y z from it, Å)": "V -1.04 1.02 1.37; V 1.04 1.02 -1.37; V 1.69 -0.47 1.20; V -1.69 -0.47 -1.20; N 0.00 -0.46 2.33; N 0.00 -0.46 -2.33; V -0.83 -1.91 1.21; V 0.83 -1.91 -1.21; N 2.42 0.96 0.03; N -2.42 0.96 -0.03; V 1.61 2.43 1.10; V -1.61 2.43 -1.10; N 0.00 -3.25 0.00; N 0.00 2.40 2.29; N 0.00 2.40 -2.29; V 3.28 -0.48 -1.09; V -3.28 -0.48 1.09"}, "the highest saddle for travel in all three dimensions, in r²SCAN": {"on a hop in which": "the guest moves 3.13 Å", "form": "The guest lies 1.45 Å from the nearest site, which is one of V.", "guest's nearest atoms' distances, Å": {"V": [1.92, 1.93, 1.99, 2.2, 2.5], "N": [2.14, 2.16, 2.2]}, "guest's Bader charge, e": -0.79, "guest's Bader volume, Å³": 7.5, "quanta of the guest's vibrations across the path, meV": [73, 81], "relaxation volume, Å³": 11.1, "strain energy of the fixed cell, eV": 0.1, "atoms around the guest (x y z from it, Å)": "V 1.86 -0.06 0.49; V -1.11 -1.55 0.30; V -1.09 1.67 -0.03; N 0.59 1.69 -1.17; N 0.67 -1.47 1.43; N -1.93 0.08 -1.05; V -0.24 0.16 -2.18; V -0.17 0.01 2.49; V 1.46 -2.83 0.21; V 1.41 2.91 0.15; N 3.11 0.06 -1.01; V 2.29 -1.35 -2.14; V 2.25 1.47 -2.10; V -3.46 0.10 0.17; N -1.85 -2.79 -0.98"}, "path": {"about": "These hops can be repeated without end, with any steps between forms that differ by under 0.35 Å, which are taken to have no barrier and aren't listed. Energies here are r²SCAN's with the quicker settings, which can be 0.1 eV or more off, over form A, which is the lowest. A form with no energy wasn't fully relaxed in DFT, and its shape may be a learned potential's. A is in none of these hops, so the barrier includes their forms' height over it, and reaching them from A may cost more.", "forms": {"A": {"energy, eV": 0.0, "form": "The guest lies 2.01 Å from the nearest site, which is one of V.", "guest's nearest atoms' distances, Å": {"V": [2.19, 2.19, 2.19, 2.19, 2.19, 2.2], "N": [2.36, 2.36, 2.79, 2.79, 2.79, 2.79, 2.79, 2.79]}}, "B": {"energy, eV": 0.21, "form": "The guest lies 1.37 Å from the nearest site, which is one of V.", "guest's nearest atoms' distances, Å": {"V": [1.93, 1.93, 2.29, 2.29], "N": [2.39]}}, "C": {"energy, eV": null, "form": "The guest lies 1.41 Å from the nearest site, which is one of V.", "guest's nearest atoms' distances, Å": {"V": [1.94, 1.94, 2.23, 2.26], "N": [2.5, 2.5, 2.51, 2.52]}}, "D": {"energy, eV": null, "form": "The guest lies 1.95 Å from the nearest site, which is one of V.", "guest's nearest atoms' distances, Å": {"V": [2.13, 2.13, 2.14, 2.14, 2.14, 2.14], "N": [2.36, 2.37, 2.76]}}}, "hops": [{"from": "B", "to": "C", "top, eV": null, "note": "No saddle was shown to join these forms. The path is a learned potential's or a straight one, which DFT checked only by single points."}, {"from": "C", "to": "D", "in which": "the guest moves 1.05 Å", "top, eV": 0.74}, {"from": "D", "to": "C", "in which": "the guest moves 1.05 Å", "top, eV": 0.74}, {"from": "C", "to": "B", "top, eV": null, "note": "No saddle was shown to join these forms. The path is a learned potential's or a straight one, which DFT checked only by single points."}]}, "run_times": ["a perfect crystal, relaxed in r²SCAN in VASP, 3 runs (1 to 9 atoms): 64 to 2,169 s each on 32 vCPUs (AMD EPYC, Intel Xeon).", "a perfect crystal, relaxed in PBEsol in VASP, 2 runs (1 to 9 atoms): 40 to 711 s each on 32 vCPUs (AMD EPYC, Intel Xeon).", "a perfect crystal, relaxed in RPBE in VASP, 2 runs (1 to 9 atoms): 37 to 875 s each on 32 vCPUs (AMD EPYC, Intel Xeon).", "a perfect crystal, relaxed in r²SCAN+rVV10 in VASP, 2 runs (1 to 9 atoms): 111 to 1,196 s each on 32 vCPUs (AMD EPYC).", "a reference gas, relaxed in r²SCAN in VASP, with its vibrations, 4 runs (2 atoms): 197 to 355 s each on 16 vCPUs (AMD EPYC, Intel Xeon).", "a reference gas, relaxed in PBEsol in VASP, with its vibrations, 4 runs (2 atoms): 131 to 195 s each on 16 vCPUs (AMD EPYC, Intel Xeon).", "a reference gas, relaxed in RPBE in VASP, with its vibrations, 4 runs (2 atoms): 90 to 185 s each on 16 vCPUs (AMD EPYC).", "a reference gas, relaxed in r²SCAN+rVV10 in VASP, with its vibrations, 4 runs (2 atoms): 550 to 1,448 s each on 16 vCPUs (AMD EPYC).", "single points in r²SCAN and r²SCAN+rVV10 in VASP, with Bader charges by critic2, and r²SCAN's levels on the fine mesh, 4 runs (108 to 109 atoms): 4,364 to 10,897 s each on 32 vCPUs (AMD EPYC).", "a PBEsol single point in VASP, on the coarse mesh, 4 runs (108 to 109 atoms): 592 to 1,194 s each on 16 vCPUs (AMD EPYC, Intel Xeon).", "a RPBE single point in VASP, on the coarse mesh, 4 runs (108 to 109 atoms): 755 to 1,307 s each on 16 vCPUs (AMD EPYC, Intel Xeon).", "a search for forms and paths with the learned potential PET-MAD-S 1.6, which only proposes structures (109 atoms): 1,305 s on 8 vCPUs (AMD EPYC).", "a search for forms and paths with the learned potential PET-OMAD-S 1.0, which only proposes structures (109 atoms): 2,366 s on 8 vCPUs (AMD EPYC).", "the choice of the next runs, with any further paths from the learned potential PET-MAD-S 1.6, 4 runs: 2 to 3 s each on 4 vCPUs (AMD EPYC, Intel Xeon).", "a r²SCAN single point in VASP, to screen a proposed structure, 19 runs (109 atoms): 608 to 1,751 s each on 16 vCPUs (AMD EPYC, Intel Xeon).", "a r²SCAN relaxation in VASP, with the guest's force constants, 2 runs (109 atoms): 2,465 to 2,640 s each on 32 vCPUs (AMD EPYC).", "a r²SCAN search for a saddle in VASP, with the guest's force constants and a descent to its ends, 2 runs (109 atoms): 3,089 to 15,180 s each on 32 vCPUs (AMD EPYC).", "PBEsol single points in VASP, with and without spin, 2 runs (109 atoms): 1,616 to 2,050 s each on 16 vCPUs (AMD EPYC, Intel Xeon)."]}